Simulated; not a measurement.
{"material": "Pm-3m SrTiO₃(110) on F-43m YNiSb(110)", "family": "junctions of semiconductors and insulators", "design": {"substrate": "YNiSb", "film": "SrTiO3", "fit": 1}, "method": "One abrupt interface between two stoichiometric slabs in vacuum, at 0 K, with the film strained to the substrate. Indices are on the axes of each space group's standard setting. Each crystal was relaxed beforehand in r²SCAN+rVV10 in VASP. The learned potential PET-MAD ranked its faces and endings, and with D3 chose the arrangement, and but for magnetic metals and some other magnets set the film's thinning and inner displacements and each slab's far face, which DFT holds as they are. r²SCAN+rVV10 in our DFT code (PAW, 480 eV, dipole correction) relaxed up to 6 Å on each side of the interface, and the same atoms of each slab alone, for up to three pairs of endings. The values are those of the pair with the highest work of separation less the cost of its two cuts, which is the potential's less what the bare slabs gain in DFT. Band edges are those of the unstrained bulk crystals in HSE06, plus any spin–orbit shift from r²SCAN in VASP, lined up by the atoms' potentials in each slab's middle, and followed to the interface along any field there.", "check_against_measurements": {"summary": "The valence offsets were compared with published measurements on 103 pairs, whatever face was measured, and the conduction offsets on 40, many of them derived from measured gaps. They were 0.91 and 0.93 eV off (root mean square). Half of the valence offsets were within 0.38 eV, but 19 missed by over 1 eV, and the worst by 3.9 eV. Sorted afterwards, those with a face that is said to be made neutral by a partly filled plane, or with a warning of a field, did no better than predicting no change, and those with a gap of over 6 eV were about 1.2 eV off. The work and the dipole are unchecked. About a fifth of the library was added after this comparison: most of its magnets, ordered alloys and semimetals, every crystal of over 24 atoms, and those with Pr, Nd or a noble gas.", "properties": {"valence offset": {"bar": "missed, with a mean error in a change of 0.92 eV, against a bar of 0.35 and 1.76 for predicting no change", "least_change_taken_as_resolved": "0.95 eV"}, "conduction offset": {"bar": "missed, with a mean error in a change of 0.70 eV, against a bar of 0.35 and 1.42 for predicting no change", "least_change_taken_as_resolved": "0.95 eV"}}}, "known_limit": "Our DFT code often warns that a k-mesh, which is shifted off Γ, lacks the crystal's symmetry. For 107 bulk crystals with that warning, the HSE06 gaps were within 0.1 eV of VASP's. Its effect on the slabs is untested.", "warnings": ["Nothing tests how far the two crystals would react in time, or whether this interface could be grown. Other faces, endings or oxygen contents can give very different values."], "caution": "Some of these results are doubtful; see the notes after them.", "substrate": {"formula": "YNiSb", "space_group": "F-43m", "lattice_lengths_A": [6.312, 6.312, 6.312], "face": "(110)", "cells_in_the_ending": 1, "outer_planes_before_relaxing": "YNiSb, YNiSb at 2.2 Å", "on_the_relaxed_bare_face": "each element's outermost atom lies at a depth of 0.0 Å for Sb, 0.1 Å for Y and 0.3 Å for Ni", "hse06_gap_eV": 0.4, "r2scan_rvv10_gap_without_spin_orbit_coupling_eV": 0.4, "spin_orbit_coupling_included": true, "bare_ionisation_energy_eV": 3.8, "bare_electron_affinity_eV": 3.4}, "film": {"formula": "SrTiO3", "space_group": "Pm-3m", "lattice_lengths_A": [3.902, 3.902, 3.902], "face": "(110)", "cells_in_the_ending": 1, "outer_planes_before_relaxing": "O, SrTiO at 1.4 Å, O₂ at 2.8 Å (the cut goes through a plane of O₂, and leaves it partly filled, with O)", "on_the_relaxed_bare_face": "each element's outermost atom lies at a depth of 0.0 Å for O, 1.0 Å for Ti and 1.1 Å for Sr", "note": "The lattice lengths are the unstrained crystal's, and the bare levels the strained film's.", "hse06_gap_eV": 3.34, "r2scan_rvv10_gap_without_spin_orbit_coupling_eV": 2.27, "spin_orbit_coupling_included": true, "bare_ionisation_energy_eV": 7.25, "bare_electron_affinity_eV": 3.91}, "fit": "4 cells of SrTiO₃(110) on 3 of YNiSb(110), with [001] along [1-1-2], in 84.5 Å² and 230 atoms; the film is strained by −0.9% and −0.9% in the plane and +0.7% along its normal", "values": {"valence_offset_eV": -3.16, "conduction_offset_eV": -0.23, "work_of_separation_J_per_m2": 1.49, "shortest_distance_across_A": 2.02, "interface_dipole_eV": 0.28, "alignment": "staggered (type II), with the lower conduction edge in SrTiO₃ and the higher valence edge in YNiSb"}, "standard_errors": {"valence_offset_eV": 0.2, "conduction_offset_eV": 0.2, "interface_dipole_eV": 0.2}, "definitions": {"valence_offset_eV": "The film's valence edge less the substrate's.", "conduction_offset_eV": "The film's conduction edge less the substrate's.", "work_of_separation_J_per_m2": "The energy to part the interface into two relaxed slabs, with the film still strained.", "shortest_distance_across_A": "The shortest distance between an atom of the substrate and one of the film.", "interface_dipole_eV": "How far joining raises the film's levels against the substrate's, from where a common vacuum level puts them.", "standard_errors": "Rough allowances for tied endings, a field in a slab, charge in r²SCAN's bands or a semimetal's gap on the k-mesh. They aren't statistical, and leave out the method's own error."}, "search": ["the learned potential PET-MAD, with D3's dispersion, relaxed 32 placings, and has a work of separation of 1.58 J/m² for this one", "YNiSb ends, before relaxing and in one cell of its face, in YNiSb, YNiSb at 2.2 Å", "SrTiO₃ ends, before relaxing and in one cell of its face, in O, SrTiO at 1.4 Å, O₂ at 2.8 Å (the cut goes through a plane of O₂, and leaves it partly filled, with O)"], "other_endings": [], "bonding": "shortest distance across 2.02 Å (O–Ni, the film's atom first); contacts within 1.17 times their covalent radii and 0.7 Å of both atoms' shortest: O–Ni 2.4 per nm² at 2.02–2.06 Å, O–Y 8.3 per nm² at 2.13–2.54 Å, O–Sb 1.2 per nm² at 2.18 Å, Ti–Sb 1.2 per nm² at 3.36 Å, Sr–Sb 3.5 per nm² at 3.50–3.54 Å, Sr–Ni 1.2 per nm² at 3.52 Å", "structure": {"cell_A": [[4.463, 6.312, 0.0], [-8.927, 6.312, 0.0], [0.0, 0.0, 56.0]], "symbols": "Y Ni Sb Y Ni Sb Y Ni Sb Y Ni Sb Y Ni Sb Y Ni Sb Y Ni Sb Y Ni Sb Y Ni Sb Y Ni Sb Y Ni Sb Y Ni Sb Y Ni Sb Y Ni Sb Y Ni Sb Y Ni Sb Y Ni Sb Y Ni Sb Y Ni Sb Y Ni Sb Y Ni Sb Y Ni Sb Y Ni Sb Y Ni Sb Y Ni Sb Y Ni Sb Y Ni Sb Y Ni Sb Y Ni Sb Y Ni Sb O Sr Ti O O O Sr Ti O O O Sr Ti O O O Sr Ti O O O Sr Ti O O O Sr Ti O O O Sr Ti O O O Sr Ti O O O Sr Ti O O O Sr Ti O O O Sr Ti O O O Sr Ti O O O Sr Ti O O O Sr Ti O O O Sr Ti O O O Sr Ti O O O Sr Ti O O O Sr Ti O O O Sr Ti O O O Sr Ti O O O Sr Ti O O O Sr Ti O O O Sr Ti O O O Sr Ti O O O Sr Ti O O O Sr Ti O O O Sr Ti O O O Sr Ti O O", "substrate_atoms": 90, "positions_from_the_learned_potential_A": [[-2.23, 9.51, 7.66], [-4.47, 7.82, 7.85], [-2.23, 6.38, 7.6], [-4.46, 6.31, 9.9], [-2.23, 11.02, 9.9], [-4.47, 9.48, 9.88], [-2.23, 9.47, 12.13], [-4.46, 7.89, 12.13], [-2.23, 6.31, 12.13], [-4.46, 6.31, 14.36], [-6.69, 4.73, 14.36], [-4.46, 9.47, 14.36], [-2.23, 9.47, 16.59], [-4.46, 7.89, 16.59], [-2.23, 6.31, 16.59], [-4.46, 6.31, 18.83], [-6.69, 4.73, 18.83], [-4.46, 9.47, 18.83], [-2.23, 9.47, 21.06], [-4.46, 7.89, 21.06], [-2.23, 6.31, 21.06], [-4.49, 6.32, 23.33], [-2.24, 11.04, 23.31], [-4.44, 9.46, 23.3], [-2.23, 9.52, 25.6], [-4.44, 7.86, 25.6], [-2.22, 6.36, 25.5], [-4.32, 6.3, 27.94], [-6.75, 4.82, 27.81], [-4.46, 9.5, 27.89], [2.23, 3.2, 7.66], [-0.0, 1.51, 7.85], [-6.69, 6.38, 7.6], [-4.46, 12.62, 9.9], [2.23, 4.71, 9.9], [-0.0, 3.17, 9.88], [2.23, 3.16, 12.13], [0.0, 1.58, 12.13], [-6.69, 6.31, 12.13], [0.0, 0.0, 14.36], [2.23, 4.73, 14.36], [0.0, 3.16, 14.36], [-6.69, 9.47, 16.59], [0.0, 1.58, 16.59], [-6.69, 6.31, 16.59], [0.0, 0.0, 18.83], [2.23, 4.73, 18.83], [0.0, 3.16, 18.83], [2.23, 3.16, 21.06], [0.0, 1.58, 21.06], [-6.69, 6.31, 21.06], [-8.89, 6.3, 23.3], [2.26, 4.72, 23.27], [0.03, 3.14, 23.27], [-6.63, 9.4, 25.5], [-0.03, 1.53, 25.6], [-6.74, 6.32, 25.69], [4.0, 6.32, 28.07], [2.12, 4.42, 27.79], [-0.07, 3.27, 27.47], [-2.23, 3.2, 7.66], [-0.0, 7.82, 7.85], [2.23, 6.38, 7.6], [0.0, 6.31, 9.9], [-2.23, 4.71, 9.9], [-4.47, 3.17, 9.88], [-2.23, 3.16, 12.13], [0.0, 7.89, 12.13], [2.23, 6.31, 12.13], [0.0, 6.31, 14.36], [-2.23, 4.73, 14.36], [-4.46, 3.16, 14.36], [-2.23, 3.16, 16.59], [-0.0, 7.89, 16.59], [2.23, 6.31, 16.59], [0.0, 6.31, 18.83], [-2.23, 4.73, 18.83], [-4.46, 3.16, 18.83], [-2.23, 3.16, 21.06], [-0.0, 7.89, 21.06], [2.23, 6.31, 21.06], [-0.0, 6.3, 23.26], [-2.25, 4.77, 23.22], [-0.05, 9.47, 23.25], [-2.28, 3.12, 25.34], [-0.02, 7.89, 25.42], [2.24, 6.27, 25.45], [0.06, 6.38, 27.69], [-2.15, 4.62, 27.41], [-4.33, 3.23, 27.67], [-3.48, 8.79, 48.4], [-1.06, 4.71, 47.3], [-2.33, 7.98, 47.38], [-3.09, 6.15, 47.52], [-0.87, 6.94, 46.05], [-3.1, 8.52, 45.82], [-3.25, 6.26, 44.53], [0.07, 6.28, 44.57], [-0.98, 4.65, 44.56], [-3.23, 8.61, 43.17], [-0.99, 7.03, 43.17], [-0.99, 4.66, 41.78], [-2.11, 7.82, 41.78], [-3.23, 6.24, 41.78], [-0.99, 7.03, 40.39], [-3.23, 8.61, 40.39], [-3.23, 6.24, 39.01], [0.12, 6.24, 39.01], [-0.99, 4.66, 39.01], [-3.23, 8.61, 37.62], [-0.99, 7.03, 37.62], [-0.99, 4.66, 36.23], [-2.11, 7.82, 36.23], [-3.23, 6.24, 36.23], [-0.96, 6.96, 34.84], [-3.18, 8.58, 34.77], [-3.25, 6.26, 33.55], [0.13, 6.25, 33.46], [-0.87, 4.56, 33.34], [-3.35, 8.54, 31.94], [-1.24, 6.88, 32.14], [-0.93, 4.64, 30.7], [-2.02, 7.68, 30.72], [-3.43, 6.36, 30.17], [-0.86, 6.86, 29.56], [0.98, 5.63, 48.4], [-5.52, 7.87, 47.3], [2.13, 4.82, 47.38], [1.37, 2.99, 47.52], [-5.34, 10.1, 46.05], [1.37, 5.36, 45.82], [1.22, 3.1, 44.53], [-4.39, 9.43, 44.57], [-5.44, 7.81, 44.56], [1.24, 5.45, 43.17], [-5.46, 10.18, 43.17], [-5.46, 7.82, 41.78], [2.35, 4.66, 41.78], [1.24, 3.08, 41.78], [-5.46, 10.18, 40.39], [1.24, 5.45, 40.39], [1.24, 3.08, 39.01], [-4.34, 9.39, 39.01], [-5.46, 7.82, 39.01], [1.24, 5.45, 37.62], [-5.46, 10.18, 37.62], [-5.46, 7.82, 36.23], [2.35, 4.66, 36.23], [1.24, 3.08, 36.23], [-5.44, 10.19, 34.8], [1.3, 5.46, 34.73], [1.29, 3.1, 33.51], [-4.34, 9.39, 33.44], [-5.48, 7.84, 33.48], [1.3, 5.62, 31.83], [-5.44, 10.23, 31.98], [-5.47, 7.83, 30.86], [2.39, 4.75, 30.59], [1.28, 3.11, 30.71], [1.78, 5.87, 29.08], [-5.71, 5.63, 48.4], [1.17, 7.87, 47.3], [-4.56, 4.82, 47.38], [-0.86, 9.3, 47.52], [-3.11, 3.79, 46.05], [-5.33, 5.36, 45.82], [-1.01, 9.41, 44.53], [-2.16, 3.12, 44.57], [1.25, 7.81, 44.56], [-5.46, 5.45, 43.17], [-3.23, 3.87, 43.17], [1.24, 7.82, 41.78], [-4.34, 4.66, 41.78], [-0.99, 9.39, 41.78], [-3.23, 3.87, 40.39], [-5.46, 5.45, 40.39], [-0.99, 9.39, 39.01], [-2.11, 3.08, 39.01], [1.24, 7.82, 39.01], [-5.46, 5.45, 37.62], [-3.23, 3.87, 37.62], [1.24, 7.82, 36.23], [-4.34, 4.66, 36.23], [-0.99, 9.39, 36.23], [-3.24, 3.93, 34.71], [-5.48, 5.47, 34.86], [-1.02, 9.38, 33.5], [-2.13, 3.1, 33.44], [1.12, 7.9, 33.31], [-5.31, 5.46, 32.14], [-3.07, 3.94, 31.73], [1.24, 7.92, 30.6], [-4.5, 4.71, 30.67], [-1.03, 9.35, 30.81], [-5.83, 5.59, 29.45], [-1.25, 2.48, 48.4], [-3.29, 11.02, 47.3], [-0.1, 1.67, 47.38], [3.6, 6.15, 47.52], [-7.57, 6.94, 46.05], [-0.86, 2.2, 45.82], [3.45, 6.26, 44.53], [-6.62, 6.28, 44.57], [-3.21, 10.96, 44.56], [-0.99, 2.29, 43.17], [-7.69, 7.03, 43.17], [-3.23, 10.97, 41.78], [0.12, 1.5, 41.78], [3.47, 6.24, 41.78], [-7.69, 7.03, 40.39], [-0.99, 2.29, 40.39], [3.47, 6.24, 39.01], [-6.57, 6.24, 39.01], [-3.23, 10.97, 39.01], [-0.99, 2.29, 37.62], [-7.69, 7.03, 37.62], [-3.23, 10.97, 36.23], [0.12, 1.5, 36.23], [3.47, 6.24, 36.23], [-7.73, 7.04, 34.78], [-1.06, 2.27, 34.78], [3.48, 6.21, 33.51], [-6.57, 6.24, 33.52], [-3.18, 10.95, 33.42], [-1.04, 2.13, 32.0], [-7.56, 7.0, 31.98], [-3.14, 10.87, 30.85], [0.16, 1.56, 30.81], [3.97, 6.03, 30.37], [-0.64, 1.98, 29.16]], "relaxed_positions_A": [[-2.23, 9.51, 7.66], [-4.47, 7.82, 7.85], [-2.23, 6.38, 7.6], [-4.46, 6.31, 9.9], [-2.23, 11.02, 9.9], [-4.47, 9.48, 9.88], [-2.23, 9.47, 12.13], [-4.46, 7.89, 12.13], [-2.23, 6.31, 12.13], [-4.46, 6.31, 14.36], [-6.69, 4.73, 14.36], [-4.46, 9.47, 14.36], [-2.23, 9.47, 16.59], [-4.46, 7.89, 16.59], [-2.23, 6.31, 16.59], [-4.46, 6.31, 18.83], [-6.69, 4.73, 18.83], [-4.46, 9.47, 18.83], [-2.23, 9.47, 21.06], [-4.46, 7.89, 21.06], [-2.23, 6.31, 21.06], [-4.5, 6.32, 23.33], [-2.24, 11.03, 23.32], [-4.43, 9.46, 23.3], [-2.22, 9.52, 25.61], [-4.43, 7.86, 25.57], [-2.23, 6.37, 25.5], [-4.36, 6.3, 27.91], [-6.76, 4.86, 27.82], [-4.44, 9.49, 27.92], [2.23, 3.2, 7.66], [-0.0, 1.51, 7.85], [-6.69, 6.38, 7.6], [-4.46, 12.62, 9.9], [2.23, 4.71, 9.9], [-0.0, 3.17, 9.88], [2.23, 3.16, 12.13], [0.0, 1.58, 12.13], [-6.69, 6.31, 12.13], [0.0, 0.0, 14.36], [2.23, 4.73, 14.36], [0.0, 3.16, 14.36], [-6.69, 9.47, 16.59], [0.0, 1.58, 16.59], [-6.69, 6.31, 16.59], [0.0, 0.0, 18.83], [2.23, 4.73, 18.83], [0.0, 3.16, 18.83], [2.23, 3.16, 21.06], [0.0, 1.58, 21.06], [-6.69, 6.31, 21.06], [-8.89, 6.3, 23.3], [2.26, 4.72, 23.27], [0.03, 3.15, 23.27], [-6.63, 9.39, 25.5], [-0.02, 1.55, 25.57], [-6.74, 6.31, 25.69], [4.01, 6.33, 28.05], [2.15, 4.44, 27.76], [-0.06, 3.27, 27.49], [-2.23, 3.2, 7.66], [-0.0, 7.82, 7.85], [2.23, 6.38, 7.6], [0.0, 6.31, 9.9], [-2.23, 4.71, 9.9], [-4.47, 3.17, 9.88], [-2.23, 3.16, 12.13], [0.0, 7.89, 12.13], [2.23, 6.31, 12.13], [0.0, 6.31, 14.36], [-2.23, 4.73, 14.36], [-4.46, 3.16, 14.36], [-2.23, 3.16, 16.59], [0.0, 7.89, 16.59], [2.23, 6.31, 16.59], [0.0, 6.31, 18.83], [-2.23, 4.73, 18.83], [-4.46, 3.16, 18.83], [-2.23, 3.16, 21.06], [0.0, 7.89, 21.06], [2.23, 6.31, 21.06], [-0.0, 6.31, 23.26], [-2.25, 4.76, 23.23], [-0.04, 9.48, 23.26], [-2.26, 3.12, 25.36], [0.0, 7.88, 25.4], [2.24, 6.26, 25.44], [0.06, 6.39, 27.7], [-2.14, 4.65, 27.38], [-4.31, 3.23, 27.69], [-3.49, 8.79, 48.42], [-1.07, 4.71, 47.32], [-2.34, 7.98, 47.4], [-3.1, 6.14, 47.54], [-0.88, 6.94, 46.07], [-3.1, 8.51, 45.84], [-3.25, 6.26, 44.55], [0.06, 6.27, 44.59], [-0.99, 4.65, 44.58], [-3.23, 8.6, 43.19], [-1.0, 7.03, 43.19], [-1.0, 4.66, 41.8], [-2.12, 7.81, 41.8], [-3.23, 6.24, 41.8], [-1.0, 7.03, 40.41], [-3.23, 8.6, 40.41], [-3.23, 6.24, 39.02], [0.11, 6.24, 39.02], [-1.0, 4.66, 39.02], [-3.23, 8.6, 37.63], [-1.0, 7.03, 37.63], [-1.0, 4.66, 36.25], [-2.12, 7.81, 36.25], [-3.23, 6.24, 36.25], [-0.98, 6.96, 34.85], [-3.2, 8.59, 34.79], [-3.25, 6.26, 33.56], [0.12, 6.24, 33.48], [-0.87, 4.56, 33.33], [-3.36, 8.52, 31.95], [-1.23, 6.9, 32.14], [-0.96, 4.65, 30.7], [-2.04, 7.69, 30.73], [-3.4, 6.31, 30.19], [-0.88, 6.87, 29.55], [0.97, 5.63, 48.42], [-5.53, 7.86, 47.32], [2.12, 4.82, 47.4], [1.36, 2.99, 47.54], [-5.35, 10.1, 46.07], [1.36, 5.36, 45.84], [1.21, 3.1, 44.55], [-4.4, 9.43, 44.59], [-5.45, 7.81, 44.58], [1.23, 5.45, 43.19], [-5.47, 10.18, 43.19], [-5.47, 7.81, 41.8], [2.35, 4.66, 41.8], [1.23, 3.08, 41.8], [-5.47, 10.18, 40.41], [1.23, 5.45, 40.41], [1.23, 3.08, 39.02], [-4.35, 9.39, 39.02], [-5.47, 7.81, 39.02], [1.23, 5.45, 37.63], [-5.47, 10.18, 37.63], [-5.47, 7.81, 36.25], [2.35, 4.66, 36.25], [1.23, 3.08, 36.25], [-5.45, 10.19, 34.82], [1.29, 5.46, 34.76], [1.28, 3.1, 33.52], [-4.35, 9.39, 33.46], [-5.49, 7.84, 33.49], [1.3, 5.62, 31.85], [-5.45, 10.24, 31.99], [-5.49, 7.83, 30.87], [2.36, 4.75, 30.61], [1.28, 3.12, 30.71], [1.75, 5.87, 29.12], [-5.72, 5.63, 48.42], [1.16, 7.86, 47.32], [-4.57, 4.82, 47.4], [-0.87, 9.3, 47.54], [-3.12, 3.79, 46.07], [-5.34, 5.36, 45.84], [-1.02, 9.41, 44.55], [-2.17, 3.12, 44.59], [1.24, 7.81, 44.58], [-5.47, 5.45, 43.19], [-3.23, 3.87, 43.19], [1.23, 7.81, 41.8], [-4.35, 4.66, 41.8], [-1.0, 9.39, 41.8], [-3.23, 3.87, 40.41], [-5.47, 5.45, 40.41], [-1.0, 9.39, 39.02], [-2.12, 3.08, 39.02], [1.23, 7.81, 39.02], [-5.47, 5.45, 37.63], [-3.23, 3.87, 37.63], [1.23, 7.81, 36.25], [-4.35, 4.66, 36.25], [-1.0, 9.39, 36.25], [-3.25, 3.93, 34.73], [-5.5, 5.48, 34.89], [-1.02, 9.38, 33.51], [-2.14, 3.1, 33.45], [1.11, 7.89, 33.32], [-5.31, 5.45, 32.17], [-3.08, 3.93, 31.75], [1.21, 7.89, 30.64], [-4.51, 4.73, 30.69], [-1.05, 9.35, 30.82], [-5.82, 5.59, 29.5], [-1.26, 2.47, 48.42], [-3.3, 11.02, 47.32], [-0.11, 1.66, 47.4], [3.6, 6.14, 47.54], [-7.58, 6.94, 46.07], [-0.87, 2.2, 45.84], [3.44, 6.26, 44.55], [-6.63, 6.27, 44.59], [-3.22, 10.96, 44.58], [-1.0, 2.29, 43.19], [-7.7, 7.03, 43.19], [-3.23, 10.97, 41.8], [0.11, 1.5, 41.8], [3.46, 6.24, 41.8], [-7.7, 7.03, 40.41], [-1.0, 2.29, 40.41], [3.46, 6.24, 39.02], [-6.58, 6.24, 39.02], [-3.23, 10.97, 39.02], [-1.0, 2.29, 37.63], [-7.7, 7.03, 37.63], [-3.23, 10.97, 36.25], [0.11, 1.5, 36.25], [3.46, 6.24, 36.25], [-7.75, 7.04, 34.79], [-1.07, 2.28, 34.8], [3.47, 6.2, 33.52], [-6.57, 6.24, 33.54], [-3.18, 10.95, 33.43], [-1.05, 2.11, 32.01], [-7.57, 6.99, 31.98], [-3.15, 10.87, 30.87], [0.15, 1.54, 30.81], [3.95, 6.04, 30.38], [-0.63, 1.98, 29.16]], "largest_force_eV_per_A": 0.03}, "notes_on_the_results": {"warnings": ["The slab of SrTiO₃ carries a field, by which its levels are put 0.30 eV lower at the interface than in its middle. The values are less sure for that.", "SrTiO₃'s bare levels, and so the dipole, are those of its partly filled plane, and may be far from a real surface's. So may the line-up, where the crystals hardly bond.", "In r²SCAN's narrower gaps the two crystals' bands overlap, so charge that passes between them may make the offsets too small.", "The joined cell has rearranged, moving an atom of O in SrTiO₃ by 2.9 Å, and another search could end elsewhere."]}, "run_times": ["structure search with the learned potential PET-MAD and D3 (230 atoms): 596 s on 16 vCPUs (AMD EPYC).", "r²SCAN+rVV10 potentials and edges of a bulk crystal in our DFT code, 2 runs (3 to 5 atoms): 4 to 7 s each on 16 vCPUs (AMD EPYC, Intel Xeon).", "HSE06 band edges of a bulk crystal in our DFT code, 2 runs (3 to 5 atoms): 5 to 7 s each on 16 vCPUs (AMD EPYC, Intel Xeon).", "r²SCAN+rVV10 relaxation of a slab in our DFT code, 3 runs (90 to 230 atoms): 71 to 986 s each on 16 vCPUs (AMD EPYC).", "r²SCAN+rVV10 single point of a slab in our DFT code, 3 runs (90 to 230 atoms): 48 to 532 s each on 16 vCPUs (AMD EPYC)."]}